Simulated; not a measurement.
{"formula": "Y7OsBr12", "space_group": "R-3", "property": "orbital make-up of the electronic states", "method": {"name": "r²SCAN+rVV10, with Löwdin's projections of the states", "program": "our DFT code", "known_error": "In our tests on 61 crystals, our DFT code and VASP agreed within 0.05 eV on a centre and 1 point on a share nine times in ten, but another choice of orbitals often changes a share by 10 to 60% of itself, and typically moves a centre by 0.1 eV, or by 0.3 for an early metal's d and 0.7 for a metal's p."}, "notes": ["Our DFT code projects the states on free atoms' orbitals, made orthogonal by Löwdin's method, and our own script averages over energy, so counts and shares are approximate.", "A shell's centre is the mean energy of the middle 80% of its filled states, over all its element's atoms, and its marks are the means around their 10% and 90% points. Its count includes its share of the bonds, so a formally empty shell has one too.", "Energies are from the Fermi level, and states are counted down to −12 eV, or −17 for Y 4d and Br 4p. A shell may have gaps between its marks, so its centre is a mean and needn't be a level. Weight in a distant band can pull a mark far out, and the centre too.", "Densities of states are of both spins, and are converged to about 5%, except beside narrow peaks and in dips. Those at the Fermi level are averaged over about 0.1 eV, so beside a steep edge they take in its tail.", "The rest of the states lies in shells that aren't named, such as most elements' outer s, or in no orbital, as between the atoms. Most metals' empty p shells aren't projected on, so their neighbours' counts and shares take in part of that weight.", "The d shell of Y is wide enough to take in part of the neighbours' states, so its weight in the filled states and at the Fermi level can be too high.", "These states are calculated without spin–orbit coupling, which would split Br 4p and Os 5d.", "The remaining notes are on the crystal's structure and ground state.", "Without a U, r²SCAN+rVV10 can turn an insulating oxide or halide with moments into a metal.", "r²SCAN+rVV10 can give a metal moments that are too large, or that the real one lacks, and can choose the wrong order."], "structure": {"cell": {"a": 14.597, "c": 9.994}, "sites": [["Y", "3a", 0, 0, 0], ["Y", "18f", 0.0455, 0.1668, 0.3476], ["Os", "3b", 0, 0, 0.5], ["Br", "18f", 0.0203, 0.588, 0.1608], ["Br", "18f", 0.05, 0.1812, 0.8457]], "relaxed_in": "r²SCAN+rVV10", "starting_structure": "a guess, made by putting other elements into another crystal's structure, and relaxing or resizing it with learned potentials"}, "values": {"filled_shells": {"Y 4d": {"electrons_per_atom": 1.8, "centre_eV": -3.38, "lower_mark_eV": -6.2, "upper_mark_eV": -0.2}, "Os 5d": {"electrons_per_atom": 7.0, "centre_eV": -2.39, "lower_mark_eV": -2.7, "upper_mark_eV": -2.1}, "Br 4p": {"electrons_per_atom": 5.4, "centre_eV": -5.45, "lower_mark_eV": -6.4, "upper_mark_eV": -4.5}}, "states_at_the_fermi_level_per_eV_per_atom": 0.2, "mean_states_per_eV_per_atom_in_ranges_from_the_fermi_level": {"−1.5 to 0 eV": 0.17, "−0.3 to 0 eV": 0.4, "0 to 0.3 eV": 0.39, "0 to 1.5 eV": 0.29}, "shares_at_the_fermi_level_percent": {"Y 4d": 76, "Br 4p": 6, "Os 5d": 1, "the rest": 18}, "states_at_the_fermi_level_per_eV_per_atom_of_its_element": {"Y 4d": 0.43, "Os 5d": 0.028, "Br 4p": 0.019}}, "ground_state": {"method": "r²SCAN+rVV10", "program": "our DFT code", "energy_above_hull_meV_per_atom": 7, "magnetic_order": "ferromagnetic"}, "notes_on_the_results": {"notes": ["Within 1.5 eV of the Fermi level the density of states, per eV and atom and averaged over about 0.1 eV, is highest (0.91) at +0.50 eV. It stays above half of that from +0.38 to +0.62 eV. Unaveraged, it is under 0.002, as in a gap or a very light band, from about −2.02 to −0.72 eV."]}, "run_times": {"this_property": ["Our DFT code, r²SCAN+rVV10 single point with density of states (20 atoms, 5×5×5 k-mesh, 9×9×9 k-mesh for the density of states, spin-polarised): 80 s on 16 vCPUs (AMD EPYC)."]}}